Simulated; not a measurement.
{"formula": "Ta3Te4", "space_group": "C2/m", "property": "plasma frequency and Fermi velocity", "method": {"name": "r²SCAN", "program": "The DFT code and BoltzTraP2 26.3.1", "known_error": "In our tests on 28 metals, its plasma frequencies missed the measured ones by 13% in the median and were mostly too high, most of all in the magnets Fe and FeSn, at 1.7 and 2.6 times the measured."}, "notes": ["BoltzTraP2 interpolated the bands from 926 irreducible k-points. The sums over the Fermi surface are at 300 K, without spin–orbit coupling. The plasma frequency is Drude's, unscreened. All electrons are taken to have one mean free path λ, which isn't calculated. Correlations that make electrons heavier are left out.", "These are the figures of the magnetic order that is given, and can change much with that order.", "The remaining notes are on the crystal's structure and ground state.", "The magnetic orders were compared without spin–orbit coupling, which is strong on Ta, and can change which is lowest."], "caution": "The crystal's structure or ground state is in some doubt; see the notes after the results.", "structure": {"cell": {"a": 15.066, "b": 3.621, "c": 6.814, "beta": 114.56}, "sites": [["Ta", "2a", 0, 0, 0], ["Ta", "4i", 0.2551, 0, 0.3374], ["Te", "4i", 0.0987, 0, 0.4463], ["Te", "4i", 0.3598, 0, 0.026]], "relaxed_in": "r²SCAN", "starting_structure": "a guess, made by putting other elements into a known structure and scaling its cell"}, "values": {"plasma_frequency_eV": 2.22, "rms_fermi_velocity_1e5_m_per_s": 3.14, "resistivity_times_mean_free_path_1e-16_ohm_m2": 33.2, "lowest_plasma_frequency_eV": 1.83, "highest_plasma_frequency_eV": 2.58, "resistivity_times_mean_free_path_along_best_axis_1e-16_ohm_m2": 25.6, "resistivity_times_mean_free_path_along_worst_axis_1e-16_ohm_m2": 44.7}, "ground_state": {"method": "r²SCAN", "program": "dft", "energy_above_hull_meV_per_atom": 140, "magnetic_order": "antiferromagnetic"}, "notes_on_the_results": {"notes": ["The plasma frequency is 2.58 eV along b, 2.18 at 28° from the normal to the ab plane and 1.83 at 28° from a, with a root mean square of 2.22.", "The resistivity times λ is 25.6 × 10⁻¹⁶ Ω m² along b, 34.8 at 16° from the normal to the ab plane and 44.7 at 16° from a, with a harmonic mean of 33.2.", "The remaining notes are on the crystal's structure and ground state.", "Another structure of this formula, one built by analogy with a form of Nb₃Te₄, in space group P6_3/m, lies 78 meV per atom below the crystal.", "Only some starts reach its moments, and DFT often gives such a metal moments that the real one lacks, so this one's may not be real."]}, "run_times": {"this_property": ["r²SCAN single point with band energies, 6 runs (14 atoms, 360 k-points, spin-polarised): from 66 s to 1.7 min (both of those: bands at 463 k-points) on 16 vCPUs (AMD EPYC), summing to 9.2 min.", "BoltzTraP2, band interpolation and Boltzmann transport, 3 runs (14 atoms, 10 bands): from 3 s (122 irreducible k-points) to 5 s (926 irreducible k-points) on 4 vCPUs (Intel Xeon), summing to 11 s.", "Together these used 2.5 vCPU-hours."]}}